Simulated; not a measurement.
{"material": "F-43m GaAs(110) on Fd-3m La₂Hf₂O₇(110)", "family": "junctions of semiconductors and insulators", "design": {"substrate": "La2Hf2O7", "film": "GaAs", "fit": 1}, "method": "One abrupt interface between two stoichiometric slabs in vacuum, at 0 K, with the film strained to the substrate. Indices are on the axes of each space group's standard setting. Each crystal was relaxed beforehand in r²SCAN+rVV10 in VASP. The learned potential PET-MAD ranked its faces and endings, and with D3 chose the arrangement, and but for magnetic metals and some other magnets set the film's thinning and inner displacements and each slab's far face, which DFT holds as they are. r²SCAN+rVV10 in our DFT code (PAW, 480 eV, dipole correction) relaxed up to 6 Å on each side of the interface, and the same atoms of each slab alone, for up to three pairs of endings. The values are those of the pair with the highest work of separation less the cost of its two cuts, which is the potential's less what the bare slabs gain in DFT. Band edges are those of the unstrained bulk crystals in HSE06, plus any spin–orbit shift from r²SCAN in VASP, lined up by the atoms' potentials in each slab's middle, and followed to the interface along any field there.", "check_against_measurements": {"summary": "The valence offsets were compared with published measurements on 103 pairs, whatever face was measured, and the conduction offsets on 40, many of them derived from measured gaps. They were 0.91 and 0.93 eV off (root mean square). Half of the valence offsets were within 0.38 eV, but 19 missed by over 1 eV, and the worst by 3.9 eV. Sorted afterwards, those with a face that is said to be made neutral by a partly filled plane, or with a warning of a field, did no better than predicting no change, and those with a gap of over 6 eV were about 1.2 eV off. The work and the dipole are unchecked. About a fifth of the library was added after this comparison: most of its magnets, ordered alloys and semimetals, every crystal of over 24 atoms, and those with Pr, Nd or a noble gas.", "properties": {"valence offset": {"bar": "missed, with a mean error in a change of 0.92 eV, against a bar of 0.35 and 1.76 for predicting no change", "least_change_taken_as_resolved": "0.95 eV"}, "conduction offset": {"bar": "missed, with a mean error in a change of 0.70 eV, against a bar of 0.35 and 1.42 for predicting no change", "least_change_taken_as_resolved": "0.95 eV"}}}, "known_limit": "Our DFT code often warns that a k-mesh, which is shifted off Γ, lacks the crystal's symmetry. For 107 bulk crystals with that warning, the HSE06 gaps were within 0.1 eV of VASP's. Its effect on the slabs is untested.", "warnings": ["Nothing tests how far the two crystals would react in time, or whether this interface could be grown. Other faces, endings or oxygen contents can give very different values."], "caution": "Some of these results are doubtful; see the notes after them.", "substrate": {"formula": "La2Hf2O7", "space_group": "Fd-3m", "lattice_lengths_A": [10.736, 10.736, 10.736], "face": "(110)", "cells_in_the_ending": 1, "outer_planes_before_relaxing": "O₂, LaHf at 0.3 Å, O₂ at 0.7 Å, La₂Hf₂O₆ at 2.2 Å (the cut goes through a plane of O₄, and leaves it partly filled, with O₂)", "on_the_relaxed_bare_face": "each element's outermost atom lies at a depth of 0.0 Å for O, 0.2 Å for La and 0.3 Å for Hf", "hse06_gap_eV": 5.9, "r2scan_rvv10_gap_without_spin_orbit_coupling_eV": 4.76, "spin_orbit_coupling_included": true, "bare_ionisation_energy_eV": 6.66, "bare_electron_affinity_eV": 0.76}, "film": {"formula": "GaAs", "space_group": "F-43m", "lattice_lengths_A": [5.65, 5.65, 5.65], "face": "(110)", "cells_in_the_ending": 1, "outer_planes_before_relaxing": "GaAs, GaAs at 2.0 Å", "on_the_relaxed_bare_face": "each element's outermost atom lies at a depth of 0.0 Å for As and 0.7 Å for Ga", "note": "The lattice lengths are the unstrained crystal's, and the bare levels the strained film's.", "hse06_gap_eV": 1.31, "r2scan_rvv10_gap_without_spin_orbit_coupling_eV": 1.02, "spin_orbit_coupling_included": true, "bare_ionisation_energy_eV": 5.05, "bare_electron_affinity_eV": 3.75}, "fit": "4 cells of GaAs(110) on 1 of La₂Hf₂O₇(110), with [1-10] along [1-10], in 81.5 Å² and 206 atoms; the film is strained by −5.0% and −5.0% in the plane and +3.3% along its normal", "values": {"valence_offset_eV": 3.38, "conduction_offset_eV": -1.22, "work_of_separation_J_per_m2": 0.81, "shortest_distance_across_A": 1.92, "interface_dipole_eV": 1.77, "alignment": "straddling (type I), with the lower conduction edge in GaAs and the higher valence edge in GaAs"}, "standard_errors": {}, "definitions": {"valence_offset_eV": "The film's valence edge less the substrate's.", "conduction_offset_eV": "The film's conduction edge less the substrate's.", "work_of_separation_J_per_m2": "The energy to part the interface into two relaxed slabs, with the film still strained.", "shortest_distance_across_A": "The shortest distance between an atom of the substrate and one of the film.", "interface_dipole_eV": "How far joining raises the film's levels against the substrate's, from where a common vacuum level puts them."}, "search": ["the learned potential PET-MAD, with D3's dispersion, relaxed 32 placings, and has a work of separation of 0.77 J/m² for this one", "La₂Hf₂O₇ ends, before relaxing and in one cell of its face, in O₂, LaHf at 0.3 Å, O₂ at 0.7 Å, La₂Hf₂O₆ at 2.2 Å (the cut goes through a plane of O₄, and leaves it partly filled, with O₂)", "GaAs ends, before relaxing and in one cell of its face, in GaAs, GaAs at 2.0 Å"], "other_endings": [], "bonding": "shortest distance across 1.92 Å (Ga–O, the film's atom first); contacts within 1.17 times their covalent radii and 0.7 Å of both atoms' shortest: Ga–O 2.5 per nm² at 1.92–1.93 Å, As–Hf 1.2 per nm² at 2.98 Å, As–La 1.2 per nm² at 2.99 Å", "structure": {"cell_A": [[7.592, 0.0, 0.0], [0.0, 10.736, 0.0], [0.0, 0.0, 57.6]], "symbols": "O O La Hf O O La La Hf Hf O O O O O O O O O O La La Hf Hf O O O O La La Hf Hf O O O O O O O O O O La La Hf Hf O O O O La La Hf Hf O O O O O O O O O O La La Hf Hf O O O O La La Hf Hf O O O O O O O O O O La La Hf Hf O O O O La La Hf Hf O O O O O O O O La Hf O O Ga As Ga As Ga As Ga As Ga As Ga As Ga As Ga As Ga As Ga As Ga As Ga As Ga As Ga As Ga As Ga As Ga As Ga As Ga As Ga As Ga As Ga As Ga As Ga As Ga As Ga As Ga As Ga As Ga As Ga As Ga As Ga As Ga As Ga As Ga As Ga As Ga As Ga As Ga As Ga As Ga As Ga As Ga As Ga As Ga As Ga As Ga As Ga As", "substrate_atoms": 110, "positions_from_the_learned_potential_A": [[5.9, 8.11, 6.64], [1.69, 8.11, 6.63], [3.79, 9.57, 6.84], [7.59, 9.23, 6.98], [1.48, 0.01, 7.19], [6.12, 0.01, 7.19], [1.92, 6.7, 8.6], [5.67, 6.7, 8.6], [1.8, 1.2, 8.79], [5.79, 1.2, 8.79], [3.79, 8.3, 8.66], [0.0, 5.51, 8.74], [0.0, 2.12, 8.72], [3.8, 0.72, 8.47], [0.0, 8.55, 8.79], [3.8, 5.18, 8.71], [1.58, 10.7, 10.3], [2.26, 2.7, 10.16], [5.34, 2.7, 10.16], [6.01, 10.7, 10.3], [7.59, 4.04, 10.46], [3.8, 9.26, 10.7], [7.59, 9.32, 10.69], [3.79, 4.1, 10.49], [6.01, 8.07, 10.97], [5.35, 5.36, 10.98], [2.24, 5.36, 10.98], [1.58, 8.07, 10.97], [5.69, 1.34, 12.51], [1.9, 1.34, 12.51], [5.69, 6.71, 12.51], [1.9, 6.71, 12.51], [7.59, 2.68, 12.51], [3.8, 10.74, 12.51], [3.8, 7.57, 12.51], [0.0, 5.85, 12.51], [3.8, 3.16, 12.51], [0.0, 10.26, 12.51], [5.35, 5.37, 14.06], [6.03, 8.05, 14.06], [1.56, 8.05, 14.06], [2.24, 5.37, 14.06], [3.8, 9.39, 14.4], [0.0, 4.03, 14.4], [3.8, 4.03, 14.4], [0.0, 9.39, 14.4], [2.24, 2.68, 14.74], [1.56, 10.74, 14.74], [6.03, 10.74, 14.74], [5.35, 2.68, 14.74], [1.9, 6.71, 16.3], [5.69, 6.71, 16.3], [1.9, 1.34, 16.3], [5.69, 1.34, 16.3], [3.8, 8.05, 16.3], [0.0, 5.37, 16.3], [0.0, 2.2, 16.3], [3.8, 0.48, 16.3], [0.0, 8.53, 16.3], [3.8, 4.89, 16.3], [1.56, 0.0, 17.86], [2.24, 2.68, 17.86], [5.35, 2.68, 17.86], [6.03, 0.0, 17.86], [0.0, 4.03, 18.2], [3.8, 9.39, 18.2], [0.0, 9.39, 18.2], [3.8, 4.03, 18.2], [6.03, 8.05, 18.54], [5.35, 5.37, 18.54], [2.24, 5.37, 18.54], [1.56, 8.05, 18.54], [5.67, 1.41, 20.05], [1.92, 1.41, 20.06], [5.71, 6.67, 20.09], [1.89, 6.67, 20.08], [7.59, 2.7, 20.12], [3.8, 10.74, 20.1], [3.8, 7.57, 20.1], [0.0, 5.86, 20.07], [3.8, 3.19, 20.12], [0.0, 10.22, 20.11], [5.36, 5.37, 21.63], [6.04, 8.04, 21.65], [1.56, 8.03, 21.67], [2.22, 5.38, 21.65], [3.81, 9.21, 21.88], [7.58, 4.07, 22.12], [3.8, 4.12, 22.1], [0.0, 9.31, 21.94], [2.23, 2.74, 22.35], [1.62, 10.7, 22.26], [5.98, 10.7, 22.26], [5.36, 2.74, 22.37], [1.94, 6.65, 24.02], [5.64, 6.63, 24.11], [1.82, 1.26, 23.71], [5.78, 1.25, 23.72], [3.81, 8.2, 23.95], [7.59, 5.52, 23.85], [0.0, 2.15, 23.86], [3.8, 0.9, 24.12], [7.59, 8.55, 23.92], [3.79, 5.16, 23.87], [1.54, 10.71, 25.23], [6.05, 10.71, 25.24], [3.79, 9.71, 25.72], [0.0, 9.44, 25.69], [5.94, 8.25, 26.26], [1.66, 8.26, 26.26], [0.02, 9.9, 50.25], [5.71, 8.68, 50.97], [5.72, 7.65, 48.72], [0.03, 0.85, 48.56], [0.02, 10.3, 46.52], [5.72, 8.88, 46.58], [5.72, 7.64, 44.49], [0.02, 0.85, 44.49], [0.02, 10.32, 42.42], [5.72, 8.91, 42.42], [5.72, 7.64, 40.36], [0.02, 0.85, 40.36], [0.02, 10.32, 38.3], [5.72, 8.91, 38.3], [5.72, 7.64, 36.23], [0.02, 0.85, 36.23], [0.02, 10.32, 34.17], [5.72, 8.91, 34.17], [5.69, 7.66, 32.07], [0.02, 0.83, 32.11], [0.02, 10.25, 30.06], [5.72, 8.81, 29.93], [5.79, 7.28, 27.91], [0.01, 0.73, 27.9], [0.02, 4.53, 50.25], [5.71, 3.31, 50.97], [5.72, 2.29, 48.72], [0.03, 6.22, 48.56], [0.02, 4.93, 46.52], [5.72, 3.51, 46.58], [5.72, 2.27, 44.49], [0.02, 6.22, 44.49], [0.02, 4.95, 42.42], [5.72, 3.54, 42.42], [5.72, 2.27, 40.36], [0.02, 6.22, 40.36], [0.02, 4.95, 38.3], [5.72, 3.54, 38.3], [5.72, 2.27, 36.23], [0.02, 6.22, 36.23], [0.02, 4.95, 34.17], [5.72, 3.54, 34.17], [5.69, 2.23, 32.17], [0.02, 6.28, 32.14], [0.01, 5.06, 30.05], [5.71, 3.65, 30.23], [5.78, 2.02, 28.58], [0.01, 5.72, 27.77], [3.81, 9.9, 50.25], [1.92, 8.68, 50.97], [1.92, 7.65, 48.72], [3.82, 0.85, 48.56], [3.82, 10.3, 46.52], [1.92, 8.88, 46.58], [1.92, 7.64, 44.49], [3.82, 0.85, 44.49], [3.82, 10.32, 42.42], [1.92, 8.91, 42.42], [1.92, 7.64, 40.36], [3.82, 0.85, 40.36], [3.82, 10.32, 38.3], [1.92, 8.91, 38.3], [1.92, 7.64, 36.23], [3.82, 0.85, 36.23], [3.82, 10.32, 34.17], [1.92, 8.91, 34.17], [1.94, 7.67, 32.07], [3.82, 0.78, 32.08], [3.81, 10.23, 29.99], [1.9, 8.8, 29.92], [1.82, 7.28, 27.89], [3.81, 0.93, 27.97], [3.81, 4.53, 50.25], [1.92, 3.31, 50.97], [1.92, 2.29, 48.72], [3.82, 6.22, 48.56], [3.82, 4.93, 46.52], [1.92, 3.51, 46.58], [1.92, 2.27, 44.49], [3.82, 6.22, 44.49], [3.82, 4.95, 42.42], [1.92, 3.54, 42.42], [1.92, 2.27, 40.36], [3.82, 6.22, 40.36], [3.82, 4.95, 38.3], [1.92, 3.54, 38.3], [1.92, 2.27, 36.23], [3.82, 6.22, 36.23], [3.82, 4.95, 34.17], [1.92, 3.54, 34.17], [1.94, 2.23, 32.17], [3.81, 6.22, 32.07], [3.81, 5.06, 29.87], [1.91, 3.65, 30.23], [1.84, 2.02, 28.57], [3.81, 5.94, 27.61]], "relaxed_positions_A": [[5.9, 8.11, 6.64], [1.69, 8.11, 6.63], [3.79, 9.57, 6.84], [7.59, 9.23, 6.98], [1.48, 0.01, 7.19], [6.12, 0.01, 7.19], [1.92, 6.7, 8.6], [5.67, 6.7, 8.6], [1.8, 1.2, 8.79], [5.79, 1.2, 8.79], [3.79, 8.3, 8.66], [0.0, 5.51, 8.74], [0.0, 2.12, 8.72], [3.8, 0.72, 8.47], [0.0, 8.55, 8.79], [3.8, 5.18, 8.71], [1.58, 10.7, 10.3], [2.26, 2.7, 10.16], [5.34, 2.7, 10.16], [6.01, 10.7, 10.3], [7.59, 4.04, 10.46], [3.8, 9.26, 10.7], [7.59, 9.32, 10.69], [3.79, 4.1, 10.49], [6.01, 8.07, 10.97], [5.35, 5.36, 10.98], [2.24, 5.36, 10.98], [1.58, 8.07, 10.97], [5.69, 1.34, 12.51], [1.9, 1.34, 12.51], [5.69, 6.71, 12.51], [1.9, 6.71, 12.51], [7.59, 2.68, 12.51], [3.8, 10.74, 12.51], [3.8, 7.57, 12.51], [0.0, 5.85, 12.51], [3.8, 3.16, 12.51], [0.0, 10.26, 12.51], [5.35, 5.37, 14.06], [6.03, 8.05, 14.06], [1.56, 8.05, 14.06], [2.24, 5.37, 14.06], [3.8, 9.39, 14.4], [0.0, 4.03, 14.4], [3.8, 4.03, 14.4], [0.0, 9.39, 14.4], [2.24, 2.68, 14.74], [1.56, 10.74, 14.74], [6.03, 10.74, 14.74], [5.35, 2.68, 14.74], [1.9, 6.71, 16.3], [5.69, 6.71, 16.3], [1.9, 1.34, 16.3], [5.69, 1.34, 16.3], [3.8, 8.05, 16.3], [0.0, 5.37, 16.3], [0.0, 2.2, 16.3], [3.8, 0.48, 16.3], [0.0, 8.53, 16.3], [3.8, 4.89, 16.3], [1.56, 0.0, 17.86], [2.24, 2.68, 17.86], [5.35, 2.68, 17.86], [6.03, 0.0, 17.86], [0.0, 4.03, 18.2], [3.8, 9.39, 18.2], [0.0, 9.39, 18.2], [3.8, 4.03, 18.2], [6.03, 8.05, 18.54], [5.35, 5.37, 18.54], [2.24, 5.37, 18.54], [1.56, 8.05, 18.54], [5.67, 1.41, 20.07], [1.92, 1.41, 20.07], [5.71, 6.67, 20.09], [1.89, 6.68, 20.09], [7.59, 2.71, 20.12], [3.8, 10.74, 20.1], [3.8, 7.57, 20.1], [0.0, 5.87, 20.06], [3.8, 3.19, 20.11], [0.0, 10.22, 20.11], [5.37, 5.36, 21.64], [6.04, 8.04, 21.66], [1.56, 8.03, 21.67], [2.22, 5.37, 21.64], [3.81, 9.24, 21.9], [7.58, 4.05, 22.14], [3.8, 4.12, 22.11], [0.0, 9.3, 21.95], [2.24, 2.73, 22.36], [1.6, 10.71, 22.26], [5.99, 10.71, 22.27], [5.35, 2.73, 22.36], [1.93, 6.67, 24.01], [5.65, 6.65, 24.08], [1.82, 1.25, 23.72], [5.77, 1.25, 23.72], [3.8, 8.2, 23.96], [7.59, 5.53, 23.85], [0.0, 2.15, 23.84], [3.8, 0.82, 24.06], [7.59, 8.55, 23.92], [3.8, 5.16, 23.88], [1.53, 10.7, 25.23], [6.07, 10.7, 25.24], [3.79, 9.7, 25.75], [0.0, 9.43, 25.71], [5.93, 8.24, 26.26], [1.67, 8.25, 26.26], [0.01, 9.88, 50.28], [5.7, 8.66, 51.0], [5.71, 7.64, 48.76], [0.02, 0.84, 48.6], [0.02, 10.28, 46.55], [5.71, 8.86, 46.61], [5.71, 7.62, 44.52], [0.01, 0.84, 44.52], [0.01, 10.3, 42.46], [5.71, 8.89, 42.46], [5.71, 7.62, 40.4], [0.01, 0.84, 40.4], [0.01, 10.3, 38.33], [5.71, 8.89, 38.33], [5.71, 7.62, 36.27], [0.01, 0.84, 36.27], [0.01, 10.3, 34.21], [5.71, 8.89, 34.21], [5.68, 7.66, 32.1], [0.01, 0.79, 32.12], [0.01, 10.22, 30.06], [5.71, 8.77, 29.92], [5.77, 7.25, 27.9], [0.01, 0.7, 27.9], [0.01, 4.51, 50.28], [5.7, 3.3, 51.0], [5.71, 2.27, 48.76], [0.02, 6.2, 48.6], [0.02, 4.91, 46.55], [5.71, 3.49, 46.61], [5.71, 2.25, 44.52], [0.01, 6.2, 44.52], [0.01, 4.94, 42.46], [5.71, 3.52, 42.46], [5.71, 2.25, 40.4], [0.01, 6.2, 40.4], [0.01, 4.94, 38.33], [5.71, 3.52, 38.33], [5.71, 2.25, 36.27], [0.01, 6.2, 36.27], [0.01, 4.94, 34.21], [5.71, 3.52, 34.21], [5.69, 2.19, 32.21], [0.01, 6.27, 32.16], [0.01, 5.05, 30.07], [5.71, 3.63, 30.28], [5.79, 2.02, 28.6], [0.01, 5.72, 27.77], [3.8, 9.88, 50.28], [1.91, 8.66, 51.0], [1.92, 7.64, 48.76], [3.81, 0.84, 48.6], [3.81, 10.28, 46.55], [1.91, 8.86, 46.61], [1.91, 7.62, 44.52], [3.81, 0.84, 44.52], [3.81, 10.3, 42.46], [1.91, 8.89, 42.46], [1.91, 7.62, 40.4], [3.81, 0.84, 40.4], [3.81, 10.3, 38.33], [1.91, 8.89, 38.33], [1.91, 7.62, 36.27], [3.81, 0.84, 36.27], [3.81, 10.3, 34.21], [1.91, 8.89, 34.21], [1.93, 7.66, 32.1], [3.81, 0.75, 32.1], [3.81, 10.22, 30.0], [1.9, 8.77, 29.91], [1.83, 7.25, 27.89], [3.81, 0.95, 27.99], [3.8, 4.51, 50.28], [1.91, 3.3, 51.0], [1.92, 2.27, 48.76], [3.81, 6.2, 48.6], [3.81, 4.91, 46.55], [1.91, 3.49, 46.61], [1.91, 2.25, 44.52], [3.81, 6.2, 44.52], [3.81, 4.94, 42.46], [1.91, 3.52, 42.46], [1.91, 2.25, 40.4], [3.81, 6.2, 40.4], [3.81, 4.94, 38.33], [1.91, 3.52, 38.33], [1.91, 2.25, 36.27], [3.81, 6.2, 36.27], [3.81, 4.94, 34.21], [1.91, 3.52, 34.21], [1.93, 2.19, 32.21], [3.81, 6.2, 32.1], [3.81, 5.04, 29.92], [1.9, 3.63, 30.28], [1.82, 2.02, 28.6], [3.81, 5.89, 27.65]], "largest_force_eV_per_A": 0.03}, "notes_on_the_results": {"warnings": ["La₂Hf₂O₇'s bare levels, and so the dipole, are those of its partly filled plane, and may be far from a real surface's. So may the line-up, where the crystals hardly bond."]}, "run_times": ["structure search with the learned potential PET-MAD and D3 (206 atoms): 589 s on 16 vCPUs (AMD EPYC).", "r²SCAN+rVV10 potentials and edges of a bulk crystal in our DFT code, 2 runs (2 to 22 atoms): 9 s each on 16 vCPUs (AMD EPYC, Intel Xeon).", "HSE06 band edges of a bulk crystal in our DFT code (22 atoms): 20 s on 60 vCPUs (AMD EPYC).", "HSE06 band edges of a bulk crystal in our DFT code (2 atoms): 11 s on 16 vCPUs (Intel Xeon).", "r²SCAN+rVV10 relaxation of a slab in our DFT code, 3 runs (96 to 206 atoms): 100 to 655 s each on 16 vCPUs (AMD EPYC, Intel Xeon).", "r²SCAN+rVV10 single point of a slab in our DFT code, 3 runs (96 to 206 atoms): 84 to 451 s each on 16 vCPUs (AMD EPYC)."]}